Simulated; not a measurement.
{"material": "Immm Nb₃B₄(001) on P4₂/mnm TiO₂(100)", "family": "metals on semiconductors and insulators", "design": {"substrate": "TiO2", "film": "Nb3B4", "fit": 1}, "method": "One abrupt interface between two stoichiometric slabs in vacuum, at 0 K, with the film strained to the substrate. Indices are on the axes of each space group's standard setting. Each crystal was relaxed beforehand in r²SCAN+rVV10 in VASP. The learned potential PET-MAD ranked its faces and endings, and with D3 chose the arrangement, and but for magnetic metals and some other magnets set the film's thinning and inner displacements and each slab's far face, which DFT holds as they are. r²SCAN+rVV10 in our DFT code (PAW, 480 eV, dipole correction) relaxed up to 6 Å on each side of the interface, and the same atoms of each slab alone, for up to three pairs of endings. The values are those of the pair with the highest work of separation less the cost of its two cuts, which is the potential's less what the bare slabs gain in DFT. Band edges are those of the unstrained bulk crystals in HSE06, plus any spin–orbit shift from r²SCAN in VASP, lined up by the atoms' potentials in each slab's middle, and followed to the interface along any field there.", "check_against_measurements": {"summary": "The barriers were compared with published measurements on 249 pairs, whatever face was measured and with a pair's two barriers related by its measured gap, and were 0.45 eV off for electrons and 0.53 for holes (root mean square), with the largest misses on wide gaps. Their differences between two substrates under one metal beat predicting none, though for electrons only narrowly without the gaps of over 5 eV, but those between two metals on one substrate didn't: they were 0.44 eV off against 0.38, though 70% of those measured at 0.2 eV or more had the right sign. The works were compared with those of 62 pairs, mostly from liquid drops on ceramics or glass and then raised by 28% (the median by which the solid metals' calculated surface energies exceed their liquids' measured surface tensions), and were 0.76 J/m² too high on average, most of all on nitrides, SiC and diamond, and their differences were worse than predicting none (1.04 against 0.54 J/m²). The dipole is unchecked. Where two metals' barriers were calculated to differ by 0.65 eV or more, the measured difference was typically a third of that, so a ranking of metals is the calculation's, and may not hold in real contacts. The 25 electron barriers that were calculated at 0.6 eV or less, with 1.5 eV or more for holes, were 0.5 eV too low on average. About a fifth of the library was added after this comparison: most of its magnets, ordered alloys and semimetals, every crystal of over 24 atoms, and those with Pr, Nd or a noble gas. Eleven electron barriers with those metals, seven of them Cr's, were then 0.77 eV off, or 0.43 without Cr on BN, which was 2.2 eV too low. Three more were stopped unfinished.", "properties": {"electron barrier": {"bar": "missed, with an error in a change of substrate of 0.63 eV, against a bar of 0.40 and 1.31 for predicting no change", "least_change_taken_as_resolved": "0.65 eV"}, "hole barrier": {"bar": "missed, with an error in a change of substrate of 0.80 eV, against a bar of 0.40 and 1.71 for predicting no change", "least_change_taken_as_resolved": "0.8 eV"}}, "failed": {"a barrier's change between two metals on one substrate": "an error of 0.44 eV, against a bar of 0.40 and 0.38 for predicting no change", "work of separation": "an error in a change of 1.04 J/m², against a bar of 0.45 and 0.54 for predicting no change"}}, "known_limit": "Against measurements of liquid metals on crystals with a gap, this method's works of separation did worse than predicting no change. They are those of ideal, clean faces, and can be many times the measured ones, above all on diamond, SiC and nitrides.", "warnings": ["Nothing tests how far the two crystals would react in time, or whether this interface could be grown. Other faces, endings or oxygen contents can give very different values."], "caution": "Some of these results are doubtful; see the notes after them.", "substrate": {"formula": "TiO2", "space_group": "P4_2/mnm", "lattice_lengths_A": [4.587, 4.587, 2.957], "face": "(100)", "cells_in_the_ending": 1, "outer_planes_before_relaxing": "O, Ti at 0.9 Å, O at 1.8 Å, O at 2.3 Å", "on_the_relaxed_bare_face": "each element's outermost atom lies at a depth of 0.0 Å for O and 1.0 Å for Ti", "hse06_gap_eV": 3.37, "r2scan_rvv10_gap_without_spin_orbit_coupling_eV": 2.21, "spin_orbit_coupling_included": false, "bare_ionisation_energy_eV": 8.38, "bare_electron_affinity_eV": 5.0}, "film": {"formula": "Nb3B4", "space_group": "Immm", "lattice_lengths_A": [3.141, 3.298, 14.069], "face": "(001)", "cells_in_the_ending": 1, "outer_planes_before_relaxing": "Nb, B at 0.7 Å, B at 1.7 Å, Nb at 2.6 Å", "on_the_relaxed_bare_face": "each element's outermost atom lies at a depth of 0.0 Å for Nb and 0.7 Å for B", "note": "The lattice lengths are the unstrained crystal's, and the bare levels the strained film's.", "bare_work_function_eV": 4.17}, "fit": "4 cells of Nb₃B₄(001) on 3 of TiO₂(100), with [110] along [010], in 40.7 Å² and 128 atoms; the film is strained by +2.1% and −3.8% in the plane and +0.6% along its normal", "values": {"electron_barrier_eV": 0.46, "hole_barrier_eV": 2.92, "work_of_separation_J_per_m2": 2.35, "shortest_distance_across_A": 1.99, "interface_dipole_eV": -1.29}, "standard_errors": {"electron_barrier_eV": 0.2, "hole_barrier_eV": 0.2, "interface_dipole_eV": 0.2}, "definitions": {"electron_barrier_eV": "The substrate's conduction edge less the Fermi level.", "hole_barrier_eV": "The Fermi level less the substrate's valence edge.", "work_of_separation_J_per_m2": "The energy to part the interface into two relaxed slabs, with the film still strained.", "shortest_distance_across_A": "The shortest distance between an atom of the substrate and one of the film.", "interface_dipole_eV": "How far joining raises the film's levels against the substrate's, from where a common vacuum level puts them.", "standard_errors": "Rough allowances for tied endings, a field in a slab, charge in r²SCAN's bands or a semimetal's gap on the k-mesh. They aren't statistical, and leave out the method's own error."}, "search": ["the learned potential PET-MAD, with D3's dispersion, relaxed 32 placings, and has a work of separation of 2.33 J/m² for this one", "TiO₂ ends, before relaxing and in one cell of its face, in O, Ti at 0.9 Å, O at 1.8 Å, O at 2.3 Å", "Nb₃B₄ ends, before relaxing and in one cell of its face, in Nb, B at 0.7 Å, B at 1.7 Å, Nb at 2.6 Å"], "other_endings": [], "bonding": "shortest distance across 1.99 Å (Nb–O, the film's atom first); contacts within 1.17 times their covalent radii and 0.7 Å of both atoms' shortest: Nb–O 12.3 per nm² at 1.99–2.31 Å", "structure": {"cell_A": [[0.0, 4.587, 0.0], [-8.872, 0.0, 0.0], [0.0, 0.0, 46.08]], "symbols": "O Ti O O Ti O O Ti O O Ti O O Ti O O Ti O O Ti O O Ti O O Ti O O Ti O O Ti O O Ti O O Ti O O Ti O O Ti O O Ti O O Ti O O Ti O O Ti O O Ti O O Ti O O Ti O O Ti O O Ti O Nb B B Nb B B Nb Nb B B Nb B B Nb Nb B B Nb B B Nb Nb B B Nb B B Nb Nb B B Nb B B Nb Nb B B Nb B B Nb Nb B B Nb B B Nb Nb B B Nb B B Nb", "substrate_atoms": 72, "positions_from_the_learned_potential_A": [[-5.92, 1.71, 7.07], [-4.44, 2.21, 8.04], [-5.91, 3.41, 8.83], [-4.44, 1.0, 9.41], [-5.92, 4.55, 10.29], [-4.44, 3.74, 11.18], [-5.91, 1.45, 11.69], [-4.44, 2.29, 12.6], [-5.91, 3.19, 13.5], [-4.44, 0.9, 13.99], [-5.91, 0.0, 14.89], [-4.44, 3.69, 15.79], [-5.91, 1.4, 16.29], [-4.44, 2.29, 17.19], [-5.91, 3.19, 18.08], [-4.44, 0.9, 18.58], [-5.91, 0.0, 19.48], [-4.44, 3.68, 20.39], [-5.92, 1.36, 20.93], [-4.38, 2.26, 21.7], [-5.92, 3.21, 22.67], [-4.42, 1.01, 23.27], [-5.92, 4.55, 23.83], [-4.59, 3.97, 25.16], [-2.96, 1.71, 7.07], [-1.48, 2.21, 8.04], [-2.95, 3.41, 8.83], [-1.48, 1.0, 9.41], [-2.97, 4.55, 10.29], [-1.48, 3.74, 11.18], [-2.96, 1.45, 11.69], [-1.48, 2.29, 12.6], [-2.96, 3.19, 13.5], [-1.48, 0.9, 13.99], [-2.96, 0.0, 14.89], [-1.48, 3.69, 15.79], [-2.96, 1.4, 16.29], [-1.48, 2.29, 17.19], [-2.96, 3.19, 18.08], [-1.48, 0.9, 18.58], [-2.96, 0.0, 19.48], [-1.48, 3.69, 20.42], [-2.92, 1.38, 20.94], [-1.47, 2.41, 21.83], [-3.01, 3.22, 22.7], [-1.48, 1.05, 23.41], [-2.95, 0.03, 24.07], [-1.47, 3.48, 24.84], [-0.0, 1.71, 7.07], [-7.4, 2.21, 8.04], [-8.87, 3.41, 8.83], [-7.39, 1.0, 9.41], [-0.01, 4.55, 10.29], [-7.39, 3.74, 11.18], [-8.87, 1.45, 11.69], [-7.39, 2.29, 12.6], [0.0, 3.19, 13.5], [-7.39, 0.9, 13.99], [0.0, 0.0, 14.89], [-7.39, 3.69, 15.79], [0.0, 1.4, 16.29], [-7.39, 2.29, 17.19], [0.0, 3.19, 18.08], [-7.39, 0.9, 18.58], [0.0, 0.0, 19.48], [-7.4, 3.69, 20.39], [-0.04, 1.38, 20.95], [-7.44, 2.27, 21.71], [-8.82, 3.22, 22.7], [-7.41, 1.02, 23.27], [-0.02, 0.05, 24.07], [-7.24, 3.98, 25.16], [-8.14, 2.8, 39.01], [-8.14, 0.5, 38.3], [-7.03, 3.94, 37.35], [-0.38, 3.94, 36.44], [-0.38, 1.65, 35.54], [-1.49, 2.8, 34.58], [-1.49, 0.5, 33.84], [-8.14, 0.5, 32.01], [-8.14, 2.8, 31.26], [-0.38, 3.94, 30.3], [-0.38, 1.65, 29.4], [-0.39, 3.94, 28.47], [-1.49, 0.51, 27.57], [-1.48, 2.8, 26.67], [-3.71, 2.8, 39.01], [-3.71, 0.5, 38.3], [-2.6, 3.94, 37.35], [-4.81, 3.94, 36.44], [-4.82, 1.65, 35.54], [-5.92, 2.8, 34.58], [-5.92, 0.5, 33.84], [-3.7, 0.5, 32.01], [-3.7, 2.8, 31.27], [-4.82, 3.95, 30.31], [-4.81, 1.66, 29.4], [-4.82, 3.94, 28.5], [-5.92, 0.6, 27.61], [-5.92, 2.97, 26.7], [-1.49, 0.5, 39.01], [-1.49, 2.79, 38.3], [-0.38, 1.65, 37.35], [-2.6, 1.65, 36.44], [-2.6, 3.94, 35.54], [-3.7, 0.5, 34.58], [-3.7, 2.8, 33.84], [-1.49, 2.8, 32.01], [-1.49, 0.5, 31.27], [-2.59, 1.65, 30.31], [-2.6, 3.94, 29.39], [-2.58, 1.64, 28.5], [-3.68, 2.75, 27.58], [-3.75, 0.46, 26.79], [-5.92, 0.5, 39.01], [-5.92, 2.79, 38.3], [-4.82, 1.65, 37.35], [-7.03, 1.65, 36.44], [-7.03, 3.94, 35.54], [-8.14, 0.5, 34.58], [-8.14, 2.8, 33.84], [-5.92, 2.8, 32.01], [-5.92, 0.5, 31.26], [-7.03, 1.66, 30.31], [-7.03, 3.95, 29.4], [-7.03, 1.68, 28.49], [-8.16, 2.77, 27.59], [-8.1, 0.46, 26.8]], "relaxed_positions_A": [[-5.92, 1.71, 7.07], [-4.44, 2.21, 8.04], [-5.91, 3.41, 8.83], [-4.44, 1.0, 9.41], [-5.92, 4.55, 10.29], [-4.44, 3.74, 11.18], [-5.91, 1.45, 11.69], [-4.44, 2.29, 12.6], [-5.91, 3.19, 13.5], [-4.44, 0.9, 13.99], [-5.91, 0.0, 14.89], [-4.44, 3.69, 15.79], [-5.91, 1.4, 16.29], [-4.44, 2.29, 17.19], [-5.91, 3.19, 18.08], [-4.44, 0.9, 18.58], [-5.91, 0.0, 19.48], [-4.44, 3.68, 20.38], [-5.92, 1.37, 20.93], [-4.4, 2.27, 21.72], [-5.91, 3.24, 22.68], [-4.43, 1.05, 23.28], [-5.91, 4.56, 23.88], [-4.56, 3.97, 25.17], [-2.96, 1.71, 7.07], [-1.48, 2.21, 8.04], [-2.95, 3.41, 8.83], [-1.48, 1.0, 9.41], [-2.97, 4.55, 10.29], [-1.48, 3.74, 11.18], [-2.96, 1.45, 11.69], [-1.48, 2.29, 12.6], [-2.96, 3.19, 13.5], [-1.48, 0.9, 13.99], [-2.96, 0.0, 14.89], [-1.48, 3.69, 15.79], [-2.96, 1.4, 16.29], [-1.48, 2.29, 17.19], [-2.96, 3.19, 18.08], [-1.48, 0.9, 18.58], [-2.96, 0.0, 19.48], [-1.48, 3.69, 20.4], [-2.94, 1.37, 20.92], [-1.48, 2.37, 21.81], [-2.99, 3.23, 22.69], [-1.48, 1.02, 23.34], [-2.94, 0.02, 24.02], [-1.5, 3.58, 24.9], [-0.0, 1.71, 7.07], [-7.4, 2.21, 8.04], [-8.87, 3.41, 8.83], [-7.39, 1.0, 9.41], [-0.01, 4.55, 10.29], [-7.39, 3.74, 11.18], [-8.87, 1.45, 11.69], [-7.39, 2.29, 12.6], [0.0, 3.19, 13.5], [-7.39, 0.9, 13.99], [0.0, 0.0, 14.89], [-7.39, 3.69, 15.79], [0.0, 1.4, 16.29], [-7.39, 2.29, 17.19], [0.0, 3.19, 18.08], [-7.39, 0.9, 18.58], [0.0, 0.0, 19.48], [-7.4, 3.68, 20.39], [-0.02, 1.38, 20.92], [-7.44, 2.28, 21.73], [-8.84, 3.22, 22.71], [-7.4, 1.04, 23.28], [-0.02, 0.02, 24.05], [-7.25, 3.99, 25.18], [-8.14, 2.81, 39.08], [-8.15, 0.51, 38.36], [-7.04, 3.95, 37.41], [-0.38, 3.95, 36.5], [-0.38, 1.66, 35.6], [-1.49, 2.8, 34.65], [-1.49, 0.51, 33.9], [-8.14, 0.51, 32.07], [-8.14, 2.81, 31.31], [-0.38, 3.94, 30.34], [-0.38, 1.65, 29.46], [-0.39, 3.94, 28.49], [-1.49, 0.5, 27.61], [-1.48, 2.77, 26.72], [-3.71, 2.81, 39.08], [-3.71, 0.51, 38.36], [-2.6, 3.95, 37.41], [-4.82, 3.95, 36.5], [-4.82, 1.66, 35.6], [-5.93, 2.8, 34.65], [-5.93, 0.51, 33.9], [-3.71, 0.51, 32.07], [-3.71, 2.8, 31.32], [-4.82, 3.95, 30.34], [-4.81, 1.66, 29.45], [-4.82, 3.94, 28.52], [-5.91, 0.61, 27.62], [-5.92, 2.97, 26.73], [-1.49, 0.51, 39.08], [-1.49, 2.8, 38.36], [-0.38, 1.66, 37.41], [-2.6, 1.66, 36.5], [-2.6, 3.95, 35.6], [-3.71, 0.51, 34.65], [-3.71, 2.8, 33.9], [-1.49, 2.8, 32.07], [-1.49, 0.51, 31.32], [-2.6, 1.65, 30.35], [-2.59, 3.94, 29.45], [-2.59, 1.64, 28.53], [-3.68, 2.76, 27.62], [-3.75, 0.44, 26.83], [-5.93, 0.51, 39.08], [-5.93, 2.8, 38.36], [-4.82, 1.66, 37.41], [-7.03, 1.66, 36.5], [-7.04, 3.95, 35.6], [-8.14, 0.51, 34.65], [-8.14, 2.8, 33.9], [-5.92, 2.8, 32.07], [-5.93, 0.51, 31.31], [-7.03, 1.66, 30.35], [-7.03, 3.95, 29.43], [-7.03, 1.69, 28.51], [-8.16, 2.76, 27.62], [-8.08, 0.46, 26.83]], "largest_force_eV_per_A": 0.055}, "notes_on_the_results": {"warnings": ["The Fermi level has reached r²SCAN's own conduction band, whose carriers hold it back, so the barriers are less sure. The edges are read just behind the relaxed atoms."]}, "run_times": ["structure search with the learned potential PET-MAD and D3 (128 atoms): 168 s on 16 vCPUs (Intel Xeon).", "r²SCAN+rVV10 potentials and edges of a bulk crystal in our DFT code (6 atoms): 4 s on 16 vCPUs (AMD EPYC).", "HSE06 band edges of a bulk crystal in our DFT code (6 atoms): 6 s on 16 vCPUs (AMD EPYC).", "r²SCAN+rVV10 relaxation of a slab in our DFT code, 3 runs (56 to 128 atoms): 54 to 249 s each on 16 vCPUs (AMD EPYC, Intel Xeon).", "r²SCAN+rVV10 single point of a slab in our DFT code, 3 runs (56 to 128 atoms): 61 to 393 s each on 16 vCPUs (Intel Xeon)."]}